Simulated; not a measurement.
{"reaction": "Ru(Me-amd)2(CO)2 + H → Ru(CH3NC(CH3)NCH2)(Me-amd)(CO)2 + H2", "what": "Abstraction in the gas: H takes H from C.", "abbreviations": {"Me-amd": "N,N'-dimethylacetamidinate, C4H9N2"}, "about": "One reaction of two uncharged molecules in the gas. The first is a precursor for atomic layer or chemical vapour deposition, a fragment of one or the product of its earlier exchanges, and the other a co-reactant, etchant, by-product or radical that it may meet. Such reactions run where doses overlap, and are only analogues of those on a surface. The reaction was listed by rule, so the same pair may react faster in another way, and its molecules may never have been made. Each is taken as a monomer, though some, such as BH3 and many of Al's, dimerise. Formulas show which atoms are joined, and no multiple bonds.", "method": {"program": "PySCF 2.15.1, in Gaussian basis sets with density fitting. Elements beyond Kr have scalar-relativistic core potentials, and lighter ones no relativity.", "search": "The learned potential OrbMol-v2 searched each molecule's shapes, conformers and spins. It sought the path from random guesses with the bonds half made, and by drawing the free molecules together, and followed each saddle down on both sides. Isomers of one complex are taken to interconvert freely.", "structures": "The lowest few forms of each molecule and the lowest path's saddles were relaxed in ωB97X-D3(BJ), in def2-TZVP with def2-SVP on C and H. So were that path's intermediates, and the reactants' complex and the deepest one where the potential binds them by over 34 kJ/mol, in one whole spin. That functional also gave the harmonic vibrations (by finite differences), the dipoles, the Mayer bond orders and the Hirshfeld charges, whose free atoms are spherical, spin-restricted Hartree–Fock ones.", "energies": "Single points on those structures in def2-TZVPD, with no counterpoise correction. ωB97M-V is the main method, and each molecule has the spin that is lowest in it. Open shells are unrestricted, and so is a singlet saddle, pair's complex or molecule with a partly filled d shell, where ωB97X-D3(BJ) finds that lower. Those states were tested for stability only in that functional, from which the others start. The d⁰ molecules of Cr, Ru and Os were tested too, unless a doubt says otherwise, but are taken as open shells only where all four functionals prefer that by 8 kJ/mol or more, since exact exchange favours it. Other singlet molecules are restricted and untested. r²SCAN has no exact exchange, and usually puts barriers too low. Spin–orbit coupling is left out, but for the levels of free O, OH and halogen atoms, which are from separate first-order PBE0 runs in our DFT code.", "thermal_terms": "Ideal gases at 1 bar, of rigid rotors with unscaled harmonic vibrations, each in one conformer. The entropy of modes under about 100 cm⁻¹ is damped by Grimme's formula. All the methods share these terms.", "rates": "Transition-state theory from the free reactants over each saddle, with Eckart's tunnelling. That is in series with their meeting, as hard spheres 5 Å across, and with the products' parting, by detailed balance with such a meeting (or for a single product, with its falling apart at kT/h). They're forward rates, in the limit of high pressure, with any complex in a steady state. An error of 10 kJ/mol changes one eightfold at 300 °C. The shared entropies' error can be tenfold too, and isn't in the spread."}, "known_errors": ["Against measurements on small molecules, ωB97M-V missed three of our five marks. Its reaction enthalpies are off by 7 kJ/mol on average (8%) in 27 cases with no transition metal, which passed, and by 20 (24%) in 14 with one, which missed. Its 16 rates of abstraction are off threefold on average, which passed. Its 12 other rates are off twentyfold, and their changes between like cases by 106%, which missed. The worst are its only two of transition metals: Ti(NMe2)4 with NH3 is ten million times too slow, for no known reason, and Fe(CO)4 with H2, which changes spin, 20,000 times too fast. Its 20 activation energies are off by 7 kJ/mol (42%), which missed. In that order CCSD(T), which lacks that Ti case, is off by 6%, 16%, elevenfold, eightfold and 21%. Four more cases have no calculated rate. Nearly all the rates are of silanes and germanes, and none is of Mo, W, Ru, Rh or Ir, nor of an exchange between centres, a silylation, an addition to an oxo or a transfer of O.", "In 47 random cases with a rate, most of them small, a separate search from other random starts gave one over ten times higher in 1 (2%), by 300,000 times, and over ten times lower in 2.", "DFT refines only the potential's lowest saddle for a stage, unless that fails. "], "molecules": {"Ru(Me-amd)2(CO)2": {"spin": "singlet", "reacting_bonds": ["C–H 1.10 Å, order 0.96"], "charges_e": ["Ru +0.42", "C -0.07"], "dipole_D": 4.55, "symmetry_number": 2}, "H": {"spin": "doublet", "dipole_D": 0.0, "symmetry_number": 1}, "Ru(CH3NC(CH3)NCH2)(Me-amd)(CO)2": {"spin": "doublet", "charges_e": ["Ru +0.42"], "dipole_D": 3.6, "symmetry_number": 1}, "H2": {"spin": "singlet", "reacting_bonds": ["H–H 0.76 Å, order 1.00"], "dipole_D": 0.0, "symmetry_number": 2}}, "reaction_enthalpy_at_298_K_kJ_mol": {"ωB97M-V": -77.4, "PW6B95-D3(BJ)": -86.3, "PBE0-D3(BJ)": -76.3, "r²SCAN-D4": -95.5, "range": "19.2 kJ/mol, 23% of their mean size", "signs": "agree"}, "of_which_zero_point_kJ_mol": -8.1, "reaction_entropy_at_298_K_J_mol_K": 9.2, "ωB97M-V_reaction_free_energy_at_1_bar_kJ_mol": {"100 °C": -81.5, "200 °C": -83.8, "300 °C": -86.4, "400 °C": -89.2}, "paths": [{"whole_spin": "doublet", "tries": 224, "path": "The lowest found. A lower one may exist.", "stages": [{"saddle_between": "the reactants' complex and the products' complex, by descents on the potential, whose saddle is like this one", "imaginary_mode_cm-1": "900i", "enthalpy_over_the_free_reactants_at_298_K_kJ_mol": {"ωB97M-V": 7.0, "PW6B95-D3(BJ)": -5.9, "PBE0-D3(BJ)": -10.3, "r²SCAN-D4": -26.8, "range": "33.8 kJ/mol, 270% of their mean size", "signs": "differ"}, "of_which_zero_point_kJ_mol": -3.8, "entropy_at_298_K_J_mol_K": -102.6, "parting": ["C–H 1.22 Å, order 0.69"], "forming": ["H–H 1.15 Å, order 0.26"], "charge_on_the_first_reactants_atoms_e": 0.05, "spin_on_them": 0.45, "structure_Å": "Ru 0.00 0.00 0.00; C -1.45 2.43 1.72; H -1.05 3.17 1.00; H -2.52 2.30 1.50; H -1.36 2.87 2.73; N -0.70 1.21 1.58; C -0.80 0.18 2.41; C -1.54 0.21 3.72; H -1.27 1.12 4.28; H -1.32 -0.66 4.34; H -2.62 0.25 3.52; N -0.19 -0.88 1.88; C -0.19 -2.22 2.39; H -1.04 -2.81 2.01; H 0.74 -2.73 2.08; H -0.22 -2.25 3.49; C -3.24 -0.69 -0.08; H -3.73 0.01 0.79; H -4.06 -0.78 -0.82; H -3.08 -1.65 0.43; N -2.04 -0.16 -0.58; C -1.95 0.86 -1.43; C -3.14 1.50 -2.09; H -3.80 1.94 -1.33; H -2.85 2.28 -2.80; H -3.72 0.73 -2.64; N -0.69 1.22 -1.55; C -0.15 2.31 -2.32; H -0.87 2.71 -3.06; H 0.16 3.15 -1.66; H 0.74 1.98 -2.87; C 1.77 0.52 0.28; O 2.85 0.88 0.45; C 0.51 -1.41 -1.13; O 0.80 -2.29 -1.79; H -4.24 0.65 1.59"}], "lowest_complexes_found": [{"what": "the reactants' complex", "enthalpy_over_the_free_reactants_at_298_K_kJ_mol": {"ωB97M-V": 0.5, "PW6B95-D3(BJ)": -1.6, "PBE0-D3(BJ)": -2.0, "r²SCAN-D4": -3.2, "range": "3.7 kJ/mol, of values near zero", "signs": "too near zero to tell"}, "entropy_at_298_K_J_mol_K": -57.8, "parting": ["C–H 1.10 Å, order 0.94"], "forming": ["H–H 3.55 Å, order 0.00"], "charge_on_the_first_reactants_atoms_e": -0.02, "spin_on_them": 0.03}]}], "rates": {"°C": [100, 200, 300, 400], "log10_rate_constant_cm3_per_molecule_and_s": {"ωB97M-V": [-12.5, -12.1, -11.9, -11.6], "PW6B95-D3(BJ)": [-10.9, -10.8, -10.8, -10.7], "PBE0-D3(BJ)": [-10.3, -10.4, -10.4, -10.4], "r²SCAN-D4": [-8.7, -8.9, -9.0, -9.2], "range": [3.8, 3.2, 2.9, 2.4]}, "ωB97M-V_log10_chance_per_collision": [-3.8, -3.5, -3.3, -3.1], "ωB97M-V_limited_at_300_°C_by": "a saddle", "ωB97M-V_tunnelling_factor_at_the_highest_saddle": [1.6, 1.4, 1.2, 1.2]}, "run_times": ["search over shapes, conformers and spins, with the learned potential OrbMol-v2, 2 runs (34 to 35 atoms): 347 to 506 s each on 16 vCPUs (AMD EPYC).", "ωB97X-D3(BJ) relaxations and vibrations, and single points in four functionals, in PySCF, 2 runs (34 to 35 atoms): 7,007 to 10,235 s each on 32 vCPUs (AMD EPYC, Intel Xeon).", "ωB97X-D3(BJ) relaxations and vibrations, and single points in four functionals, in PySCF, 2 runs (1 to 2 atoms): 3 to 8 s each on 4 vCPUs (AMD EPYC).", "search over shapes, conformers and spins, with the learned potential OrbMol-v2 (2 atoms): 12 s on 4 vCPUs (Intel Xeon).", "search for a reaction's path, with the learned potential OrbMol-v2, 2 runs (36 atoms): 1,745 to 2,696 s each on 16 vCPUs (AMD EPYC).", "ωB97X-D3(BJ) saddle search and vibrations, and single points in four functionals, in PySCF (36 atoms): 10,540 s on 32 vCPUs (AMD EPYC).", "ωB97X-D3(BJ) relaxation of a complex, its vibrations, and single points in four functionals, in PySCF (36 atoms): 11,136 s on 32 vCPUs (AMD EPYC)."]}